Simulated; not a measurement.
{"series": "The (40-41) twin boundary in WC type crystals", "what_changes": "the crystal", "about": "These values are gathered from the members' own records, and the series may have further members that aren't given here. A pair of members is compared in the methods that have both. The methods disagree on it if two put it in opposite orders, each by more than any stated margin, and it's otherwise too close to tell if one is within that margin. Signs are counted likewise. A percentage is null where the mean size is within the margin. Agreement between methods doesn't show that they're right.", "quantities": [{"quantity": "the boundary's energy, in J/m²", "methods_and_checks": ["DFT at 0 K in the DFT code, on the lowest form that a search with potentials found, but for any that was set aside. r²SCAN relaxed it, and PBEsol and RPBE are single points, scaled to their own bulk volumes. The boundary has the crystal's own composition. The parted faces keep the boundary's repeat, with no larger reconstruction, and may keep part of the boundary. A larger repeat or a further search may find a weaker cut. Our energies of conducting compounds' boundaries have no lab check, as we found no usable measurement."], "members": [{"member": "MoP", "r²SCAN": 1.449, "PBEsol": 1.447, "RPBE": 1.288}, {"member": "TaN", "note": "Few or none of the search's random starts led straight to this form, so a lower one may well exist. On average its cut runs about 4 Å to one side of the boundary's plane, so one face may keep most or all of the boundary.", "r²SCAN": 2.756, "PBEsol": 2.775, "RPBE": 2.346}, {"member": "WC", "note": "Few or none of the search's random starts led straight to this form, so a lower one may well exist.", "r²SCAN": 3.264, "PBEsol": 3.291, "RPBE": 3.01}], "agreement": {"margin": 0.02, "all methods": {"on_each_member's_sign": {"agree": 3, "disagree": 0}, "on_each_pair's_order": {"agree": 3, "disagree": 0}}, "PBEsol against r²SCAN": {"on_each_member's_sign": {"agree": 3, "disagree": 0}, "on_each_pair's_order": {"agree": 3, "disagree": 0}, "mean_difference": 0.0147, "mean_absolute_difference_as_percent_of_the_mean_size": 0.6, "mean_absolute_difference_in_changes_between_members_as_percent_of_their_mean_size": 1.6}, "RPBE against r²SCAN": {"on_each_member's_sign": {"agree": 3, "disagree": 0}, "on_each_pair's_order": {"agree": 3, "disagree": 0}, "mean_difference": -0.275, "mean_absolute_difference_as_percent_of_the_mean_size": 11.0, "mean_absolute_difference_in_changes_between_members_as_percent_of_their_mean_size": 13.7}}}, {"quantity": "the work of separation, in J/m²", "methods_and_checks": ["DFT at 0 K in the DFT code, on the lowest form that a search with potentials found, but for any that was set aside. r²SCAN relaxed it, and PBEsol and RPBE are single points, scaled to their own bulk volumes. The boundary has the crystal's own composition. The parted faces keep the boundary's repeat, with no larger reconstruction, and may keep part of the boundary. A larger repeat or a further search may find a weaker cut. Our energies of conducting compounds' boundaries have no lab check, as we found no usable measurement."], "members": [{"member": "MoP", "r²SCAN": 3.38, "PBEsol": 3.76, "RPBE": 2.8}, {"member": "TaN", "note": "Few or none of the search's random starts led straight to this form, so a lower one may well exist. On average its cut runs about 4 Å to one side of the boundary's plane, so one face may keep most or all of the boundary.", "r²SCAN": 3.12, "PBEsol": 3.27, "RPBE": 2.15}, {"member": "WC", "note": "Few or none of the search's random starts led straight to this form, so a lower one may well exist.", "r²SCAN": 4.74, "PBEsol": 4.95, "RPBE": 3.96}], "agreement": {"margin": 0.04, "all methods": {"on_each_member's_sign": {"agree": 3, "disagree": 0}, "on_each_pair's_order": {"agree": 3, "disagree": 0}}, "PBEsol against r²SCAN": {"on_each_member's_sign": {"agree": 3, "disagree": 0}, "on_each_pair's_order": {"agree": 3, "disagree": 0}, "mean_difference": 0.247, "mean_absolute_difference_as_percent_of_the_mean_size": 6.6, "mean_absolute_difference_in_changes_between_members_as_percent_of_their_mean_size": 14.2}, "RPBE against r²SCAN": {"on_each_member's_sign": {"agree": 3, "disagree": 0}, "on_each_pair's_order": {"agree": 3, "disagree": 0}, "mean_difference": -0.777, "mean_absolute_difference_as_percent_of_the_mean_size": 20.7, "mean_absolute_difference_in_changes_between_members_as_percent_of_their_mean_size": 24.1}}}, {"quantity": "the excess volume, in Å³/Å²", "methods_and_checks": ["DFT at 0 K in the DFT code, on the lowest form that a search with potentials found, but for any that was set aside. r²SCAN relaxed it, and PBEsol and RPBE are single points, scaled to their own bulk volumes. The boundary has the crystal's own composition. The parted faces keep the boundary's repeat, with no larger reconstruction, and may keep part of the boundary. A larger repeat or a further search may find a weaker cut. Our energies of conducting compounds' boundaries have no lab check, as we found no usable measurement."], "members": [{"member": "MoP", "r²SCAN": 0.27}, {"member": "TaN", "note": "Few or none of the search's random starts led straight to this form, so a lower one may well exist. On average its cut runs about 4 Å to one side of the boundary's plane, so one face may keep most or all of the boundary.", "r²SCAN": 0.56}, {"member": "WC", "note": "Few or none of the search's random starts led straight to this form, so a lower one may well exist.", "r²SCAN": 0.15}]}]}